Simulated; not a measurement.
{"material": "Fm-3m NaI(110) on Pnma GdAlO₃(100)", "family": "junctions of semiconductors and insulators", "design": {"substrate": "GdAlO3", "film": "NaI", "fit": 1}, "method": "One abrupt interface between two stoichiometric slabs in vacuum, at 0 K, with the film strained to the substrate. Each crystal was relaxed beforehand in r²SCAN+rVV10 in VASP. The learned potential PET-MAD ranked its faces and endings, and with D3 chose the arrangement, and but for a ferromagnet set the film's thinning and inner displacements and each slab's far face, which DFT holds as they are. r²SCAN+rVV10 in our DFT code (PAW, 480 eV, dipole correction) relaxed up to 6 Å on each side of the interface, and the same atoms of each slab alone, for up to three pairs of endings. The values are those of the pair with the highest work of separation less what its two cuts cost in the potential. Band edges are those of the unstrained bulk crystals in HSE06, plus any spin–orbit shift from r²SCAN in VASP, lined up by the atoms' potentials in each slab's middle, and followed to the interface along any field there.", "check_against_measurements": {"summary": "The valence offsets were compared with published measurements on 103 pairs, whatever face was measured, and the conduction offsets on 40, many of them derived from measured gaps. They were 0.91 and 0.93 eV off (root mean square). Half of the valence offsets were within 0.38 eV, but 19 missed by over 1 eV, and the worst by 3.9 eV. Sorted afterwards, those with a face that is said to be made neutral by a partly filled plane, or with a warning of a field, did no better than predicting no change, and those with a gap of over 6 eV were about 1.2 eV off. The work and the dipole are unchecked. About a fifth of the library was added after this comparison: most of its magnets, ordered alloys and semimetals, every crystal of over 24 atoms, and those with Pr, Nd or a noble gas.", "properties": {"valence offset": {"bar": "missed, with a mean error in a change of 0.92 eV, against a bar of 0.35 and 1.76 for predicting no change", "least_change_taken_as_resolved": "0.95 eV"}, "conduction offset": {"bar": "missed, with a mean error in a change of 0.70 eV, against a bar of 0.35 and 1.42 for predicting no change", "least_change_taken_as_resolved": "0.95 eV"}}}, "known_limit": "Where our DFT code holds a lanthanide's 4f shell in the core, it uses pslibrary's PAW files with an added f projector. That projector was set by agreement with VASP, so a repeat in VASP isn't wholly independent. Our DFT code often warns that a k-mesh, which is shifted off Γ, lacks the crystal's symmetry. For 107 bulk crystals with that warning, the HSE06 gaps were within 0.1 eV of VASP's. Its effect on the slabs is untested.", "warnings": ["The 4f electrons of Gd are held in the core, as for a trivalent atom.", "Nothing tests whether the two crystals would react, or whether this interface could be grown. Other faces, endings or oxygen contents can give very different values."], "substrate": {"formula": "GdAlO3", "space_group": "Pnma", "lattice_lengths_A": [5.278, 7.403, 5.214], "face": "(100)", "cells_in_the_ending": 1, "outer_planes_before_relaxing": "O₂, GdAl₂O₂ at 1.1 Å, Gd at 1.3 Å, O₂ at 2.3 Å", "hse06_gap_eV": 6.84, "spin_orbit_coupling_included": true, "bare_ionisation_energy_eV": 7.83, "bare_electron_affinity_eV": 0.99}, "film": {"formula": "NaI", "space_group": "Fm-3m", "lattice_lengths_A": [6.381, 6.381, 6.381], "face": "(110)", "cells_in_the_ending": 1, "outer_planes_before_relaxing": "NaI, NaI at 2.3 Å", "hse06_gap_eV": 4.47, "spin_orbit_coupling_included": true, "bare_ionisation_energy_eV": 6.18, "bare_electron_affinity_eV": 1.71}, "fit": "4 cells of NaI(110) on 3 of GdAlO₃(100), with [1-10] along [01-1], in 115.8 Å² and 274 atoms; the film is strained by +0.5% and +0.1% in the plane and −0.1% along its normal", "values": {"valence_offset_eV": 1.5, "conduction_offset_eV": -0.87, "work_of_separation_J_per_m2": 0.59, "shortest_distance_across_A": 2.25, "interface_dipole_eV": -0.15, "alignment": "straddling (type I), with the lower conduction edge in NaI and the higher valence edge in NaI"}, "standard_errors": {}, "definitions": {"valence_offset_eV": "The film's valence edge less the substrate's.", "conduction_offset_eV": "The film's conduction edge less the substrate's.", "work_of_separation_J_per_m2": "The energy to part the interface into two relaxed slabs, with the film still strained.", "shortest_distance_across_A": "The shortest distance between an atom of the substrate and one of the film.", "interface_dipole_eV": "How far joining raises the film's levels against the substrate's, from where a common vacuum level puts them."}, "search": ["the learned potential PET-MAD, with D3's dispersion, relaxed 32 placings, and has a work of separation of 0.60 J/m² for this one", "GdAlO₃ ends, before relaxing and in one cell of its face, in O₂, GdAl₂O₂ at 1.1 Å, Gd at 1.3 Å, O₂ at 2.3 Å", "NaI ends, before relaxing and in one cell of its face, in NaI, NaI at 2.3 Å", "the potential has no spin, and was given Y in place of Gd"], "other_endings": [], "bonding": "shortest distance across 2.25 Å (Na–O, the film's atom first); contacts within 1.17 times their covalent radii and 0.7 Å of both atoms' shortest: Na–O 3.5 per nm² at 2.25–2.28 Å, I–Gd 2.6 per nm² at 3.08–3.49 Å", "structure": {"cell_A": [[5.214, 7.403, 0.0], [-10.429, 7.403, 0.0], [0.0, 0.0, 50.4]], "symbols": "O O Gd O Al Al O Gd O O O O Gd O Al Al O Gd O O O O Gd O Al Al O Gd O O O O Gd O Al Al O Gd O O O O Gd O Al Al O Gd O O O O Gd O Al Al O Gd O O O O Gd O Al Al O Gd O O O O Gd O Al Al O Gd O O O O Gd O Al Al O Gd O O O O Gd O Al Al O Gd O O O O Gd O Al Al O Gd O O O O Gd O Al Al O Gd O O O O Gd O Al Al O Gd O O O O Gd O Al Al O Gd O O O O Gd O Al Al O Gd O O O O Gd O Al Al O Gd O O O O Gd O Al Al O Gd O O O O Gd O Al Al O Gd O O O O Gd O Al Al O Gd O O O O Gd O Al Al O Gd O O O O Gd O Al Al O Gd O O Na I Na I Na I Na I Na I Na I Na I Na I Na I Na I Na I Na I Na I Na I Na I Na I Na I Na I Na I Na I Na I Na I Na I Na I Na I Na I Na I Na I Na I Na I Na I Na I", "substrate_atoms": 210, "positions_from_the_learned_potential_A": [[-1.66, 10.99, 7.37], [-1.65, 7.52, 7.37], [-7.66, 5.55, 8.05], [-4.78, 9.25, 8.1], [-5.34, 7.5, 8.37], [-5.34, 11.01, 8.37], [-5.45, 5.55, 8.33], [-2.57, 9.26, 8.43], [-3.71, 11.4, 9.31], [-8.92, 7.11, 9.31], [-1.05, 10.79, 9.91], [-1.05, 7.71, 9.92], [-5.1, 12.96, 10.65], [-3.04, 9.25, 10.81], [-2.61, 7.42, 10.9], [-2.61, 11.09, 10.91], [-7.4, 5.55, 10.99], [-0.04, 9.25, 11.21], [-4.12, 11.42, 12.02], [-9.33, 7.09, 12.02], [-1.54, 10.79, 12.47], [-1.54, 7.72, 12.48], [-2.66, 12.95, 13.34], [-4.82, 9.25, 13.47], [-5.21, 7.4, 13.56], [-5.21, 11.1, 13.56], [-5.61, 5.55, 13.64], [-2.56, 9.25, 13.77], [-3.73, 11.4, 14.69], [-8.94, 7.1, 14.69], [-1.12, 10.8, 15.07], [-1.12, 7.7, 15.07], [-5.16, 12.95, 15.98], [-3.0, 9.25, 16.11], [-2.61, 7.4, 16.2], [-2.61, 11.1, 16.2], [-7.42, 5.55, 16.28], [-0.05, 9.25, 16.41], [-4.1, 11.4, 17.33], [-9.31, 7.1, 17.33], [-1.49, 10.8, 17.7], [-1.49, 7.7, 17.7], [-2.66, 12.95, 18.62], [-4.82, 9.25, 18.75], [-5.21, 7.4, 18.83], [-5.21, 11.1, 18.83], [-5.61, 5.55, 18.92], [-2.56, 9.25, 19.05], [-3.68, 11.43, 19.92], [-8.89, 7.09, 19.92], [-1.09, 10.8, 20.39], [-1.09, 7.71, 20.38], [-5.18, 12.95, 21.19], [-3.02, 9.26, 21.35], [-2.61, 7.4, 21.47], [-2.6, 11.1, 21.49], [-7.39, 5.54, 21.59], [-0.09, 9.26, 21.74], [-4.16, 11.4, 22.48], [-9.35, 7.06, 22.49], [-1.56, 10.78, 23.13], [-1.54, 7.72, 23.1], [-2.64, 12.94, 23.96], [-4.97, 9.26, 24.07], [-5.11, 7.3, 23.98], [-5.11, 11.21, 24.0], [-5.64, 5.54, 24.1], [-2.76, 9.23, 24.48], [-3.68, 11.27, 25.11], [-8.79, 7.29, 25.09], [-6.87, 10.99, 7.37], [-6.87, 7.52, 7.37], [2.77, 5.55, 8.05], [0.44, 1.85, 8.1], [-0.12, 0.09, 8.37], [-0.12, 3.61, 8.37], [-5.45, 12.96, 8.33], [-7.78, 9.26, 8.43], [1.51, 4.0, 9.31], [1.51, 7.11, 9.31], [-6.27, 10.79, 9.91], [-6.27, 7.71, 9.92], [0.11, 5.55, 10.65], [-8.26, 9.25, 10.81], [-7.82, 7.42, 10.9], [-7.82, 11.09, 10.91], [3.03, 5.55, 10.99], [-5.26, 9.25, 11.21], [1.1, 4.01, 12.02], [1.1, 7.09, 12.02], [-6.75, 10.79, 12.47], [-6.75, 7.72, 12.48], [2.56, 5.55, 13.34], [0.4, 1.85, 13.47], [0.0, 0.0, 13.56], [0.0, 3.7, 13.56], [-5.61, 12.95, 13.64], [-7.77, 9.25, 13.77], [1.49, 4.0, 14.69], [1.49, 7.1, 14.69], [-6.33, 10.8, 15.07], [-6.33, 7.7, 15.07], [0.05, 5.55, 15.98], [-8.22, 9.25, 16.11], [-7.82, 7.4, 16.2], [2.61, 3.7, 16.2], [3.0, 5.55, 16.28], [-5.26, 9.25, 16.41], [1.12, 4.0, 17.33], [1.12, 7.1, 17.33], [-6.7, 10.8, 17.7], [-6.7, 7.7, 17.7], [2.56, 5.55, 18.62], [0.4, 1.85, 18.75], [0.0, 0.0, 18.83], [0.0, 3.7, 18.83], [-5.61, 12.95, 18.92], [-7.77, 9.25, 19.05], [1.54, 4.02, 19.91], [1.53, 7.08, 19.92], [-6.31, 10.8, 20.38], [-6.31, 7.71, 20.37], [0.04, 5.56, 21.17], [-8.23, 9.26, 21.41], [-7.82, 7.39, 21.48], [2.6, 3.73, 21.49], [3.04, 5.56, 21.61], [-5.3, 9.25, 21.73], [1.02, 4.03, 22.45], [1.04, 7.09, 22.49], [-6.73, 10.82, 23.09], [-6.74, 7.71, 23.09], [2.57, 5.57, 24.05], [0.34, 1.83, 23.9], [-10.3, 7.34, 24.02], [0.09, 3.78, 23.99], [-5.63, 12.98, 24.21], [-7.97, 9.3, 24.29], [1.6, 3.81, 24.98], [1.5, 7.27, 25.11], [-1.66, 3.58, 7.37], [3.56, 7.52, 7.37], [-2.44, 5.55, 8.05], [0.44, 9.25, 8.1], [-0.12, 7.5, 8.37], [-0.12, 11.01, 8.37], [-0.23, 5.55, 8.33], [-2.57, 1.85, 8.43], [-3.71, 4.0, 9.31], [-3.7, 7.11, 9.31], [-1.05, 3.39, 9.91], [4.16, 7.71, 9.92], [-5.1, 5.55, 10.65], [2.17, 9.25, 10.81], [2.6, 7.42, 10.9], [-2.61, 3.69, 10.91], [-2.19, 5.55, 10.99], [-0.04, 1.85, 11.21], [-4.12, 4.01, 12.02], [-4.12, 7.09, 12.02], [-1.54, 3.39, 12.47], [3.68, 7.72, 12.48], [-2.66, 5.55, 13.34], [0.4, 9.25, 13.47], [0.0, 7.4, 13.56], [-0.0, 11.1, 13.56], [-0.4, 5.55, 13.64], [-2.56, 1.85, 13.77], [-3.73, 4.0, 14.69], [-3.73, 7.1, 14.69], [-1.12, 3.4, 15.07], [4.1, 7.7, 15.07], [-5.16, 5.55, 15.98], [2.21, 9.25, 16.11], [2.61, 7.4, 16.2], [-2.61, 3.7, 16.2], [-2.21, 5.55, 16.28], [-0.05, 1.85, 16.41], [-4.1, 4.0, 17.33], [-4.1, 7.1, 17.33], [-1.49, 3.4, 17.7], [3.73, 7.7, 17.7], [-2.66, 5.55, 18.62], [0.4, 9.25, 18.75], [0.0, 7.4, 18.83], [-0.0, 11.1, 18.83], [-0.4, 5.55, 18.92], [-2.56, 1.85, 19.05], [-3.68, 4.02, 19.92], [-3.67, 7.09, 19.9], [-1.1, 3.4, 20.37], [4.12, 7.7, 20.39], [-5.17, 5.55, 21.19], [2.19, 9.24, 21.37], [2.6, 7.39, 21.5], [-2.61, 3.7, 21.48], [-2.18, 5.55, 21.6], [-0.09, 1.86, 21.7], [-4.16, 3.99, 22.47], [-4.18, 7.14, 22.43], [-1.54, 3.37, 23.11], [3.66, 7.71, 23.14], [-2.67, 5.55, 23.92], [0.28, 9.26, 24.02], [0.07, 7.32, 24.0], [-5.11, 3.77, 24.01], [-0.48, 5.55, 24.29], [2.48, 9.24, 24.46], [-3.61, 3.85, 25.08], [-3.61, 7.22, 24.98], [1.32, 3.62, 42.77], [-1.29, 5.47, 43.03], [-2.6, 3.63, 40.85], [0.01, 1.77, 40.72], [1.31, 3.63, 38.5], [-1.3, 5.48, 38.5], [-2.6, 3.63, 36.25], [0.0, 1.78, 36.25], [1.31, 3.63, 33.99], [-1.3, 5.48, 33.99], [-2.54, 3.63, 31.74], [0.05, 1.8, 31.65], [1.42, 3.69, 29.46], [-1.27, 5.45, 29.33], [-3.34, 4.01, 27.36], [-0.88, 1.93, 26.98], [-3.9, 7.32, 42.77], [-6.51, 9.17, 43.03], [-7.81, 7.33, 40.85], [-5.21, 5.48, 40.72], [-3.91, 7.33, 38.5], [-6.52, 9.18, 38.5], [-7.82, 7.33, 36.25], [-5.21, 5.48, 36.25], [-3.91, 7.33, 33.99], [-6.52, 9.18, 33.99], [-7.73, 7.37, 31.77], [-5.13, 5.49, 31.78], [-3.98, 7.3, 29.38], [-6.54, 9.16, 29.39], [-8.54, 7.28, 27.38], [-5.87, 5.68, 27.4], [3.92, 7.32, 42.77], [1.32, 9.17, 43.03], [0.01, 7.33, 40.85], [2.61, 5.48, 40.72], [3.91, 7.33, 38.5], [1.31, 9.18, 38.5], [0.0, 7.33, 36.25], [2.61, 5.48, 36.25], [3.91, 7.33, 33.99], [1.31, 9.18, 33.99], [-0.06, 7.31, 31.74], [2.56, 5.48, 31.78], [3.86, 7.3, 29.61], [1.3, 9.17, 29.6], [0.74, 6.97, 27.27], [3.27, 5.2, 27.39], [-1.29, 11.03, 42.77], [-3.9, 12.87, 43.03], [-5.2, 11.03, 40.85], [-2.6, 9.18, 40.72], [-1.3, 11.03, 38.5], [-3.91, 12.88, 38.5], [-5.21, 11.03, 36.25], [-2.6, 9.18, 36.25], [-1.3, 11.03, 33.99], [-3.91, 12.88, 33.99], [-5.3, 10.97, 31.77], [-2.65, 9.15, 31.71], [-1.28, 11.09, 29.68], [-3.94, 12.89, 29.78], [-4.38, 11.12, 27.31], [-1.95, 9.02, 27.38]], "relaxed_positions_A": [[-1.66, 10.99, 7.37], [-1.65, 7.52, 7.37], [-7.66, 5.55, 8.05], [-4.78, 9.25, 8.1], [-5.34, 7.5, 8.37], [-5.34, 11.01, 8.37], [-5.45, 5.55, 8.33], [-2.57, 9.26, 8.43], [-3.71, 11.4, 9.31], [-8.92, 7.11, 9.31], [-1.05, 10.79, 9.91], [-1.05, 7.71, 9.92], [-5.1, 12.96, 10.65], [-3.04, 9.25, 10.81], [-2.61, 7.42, 10.9], [-2.61, 11.09, 10.91], [-7.4, 5.55, 10.99], [-0.04, 9.25, 11.21], [-4.12, 11.42, 12.02], [-9.33, 7.09, 12.02], [-1.54, 10.79, 12.47], [-1.54, 7.72, 12.48], [-2.66, 12.95, 13.34], [-4.82, 9.25, 13.47], [-5.21, 7.4, 13.56], [-5.21, 11.1, 13.56], [-5.61, 5.55, 13.64], [-2.56, 9.25, 13.77], [-3.73, 11.4, 14.69], [-8.94, 7.1, 14.69], [-1.12, 10.8, 15.07], [-1.12, 7.7, 15.07], [-5.16, 12.95, 15.98], [-3.0, 9.25, 16.11], [-2.61, 7.4, 16.2], [-2.61, 11.1, 16.2], [-7.42, 5.55, 16.28], [-0.05, 9.25, 16.41], [-4.1, 11.4, 17.33], [-9.31, 7.1, 17.33], [-1.49, 10.8, 17.7], [-1.49, 7.7, 17.7], [-2.66, 12.95, 18.62], [-4.82, 9.25, 18.75], [-5.21, 7.4, 18.83], [-5.21, 11.1, 18.83], [-5.61, 5.55, 18.92], [-2.56, 9.25, 19.05], [-3.71, 11.4, 19.95], [-8.92, 7.12, 19.95], [-1.11, 10.81, 20.37], [-1.11, 7.7, 20.37], [-5.18, 12.95, 21.22], [-2.99, 9.26, 21.41], [-2.61, 7.4, 21.48], [-2.6, 11.1, 21.5], [-7.42, 5.54, 21.57], [-0.08, 9.25, 21.74], [-4.12, 11.38, 22.53], [-9.32, 7.09, 22.54], [-1.52, 10.81, 23.12], [-1.51, 7.68, 23.1], [-2.63, 12.94, 23.97], [-5.03, 9.26, 24.13], [-5.09, 7.31, 24.02], [-5.11, 11.2, 24.03], [-5.59, 5.53, 24.12], [-2.76, 9.23, 24.48], [-3.68, 11.26, 25.15], [-8.79, 7.29, 25.13], [-6.87, 10.99, 7.37], [-6.87, 7.52, 7.37], [2.77, 5.55, 8.05], [0.44, 1.85, 8.1], [-0.12, 0.09, 8.37], [-0.12, 3.61, 8.37], [-5.45, 12.96, 8.33], [-7.78, 9.26, 8.43], [1.51, 4.0, 9.31], [1.51, 7.11, 9.31], [-6.27, 10.79, 9.91], [-6.27, 7.71, 9.92], [0.11, 5.55, 10.65], [-8.26, 9.25, 10.81], [-7.82, 7.42, 10.9], [-7.82, 11.09, 10.91], [3.03, 5.55, 10.99], [-5.26, 9.25, 11.21], [1.1, 4.01, 12.02], [1.1, 7.09, 12.02], [-6.75, 10.79, 12.47], [-6.75, 7.72, 12.48], [2.56, 5.55, 13.34], [0.4, 1.85, 13.47], [0.0, 0.0, 13.56], [0.0, 3.7, 13.56], [-5.61, 12.95, 13.64], [-7.77, 9.25, 13.77], [1.49, 4.0, 14.69], [1.49, 7.1, 14.69], [-6.33, 10.8, 15.07], [-6.33, 7.7, 15.07], [0.05, 5.55, 15.98], [-8.22, 9.25, 16.11], [-7.82, 7.4, 16.2], [2.61, 3.7, 16.2], [3.0, 5.55, 16.28], [-5.26, 9.25, 16.41], [1.12, 4.0, 17.33], [1.12, 7.1, 17.33], [-6.7, 10.8, 17.7], [-6.7, 7.7, 17.7], [2.56, 5.55, 18.62], [0.4, 1.85, 18.75], [0.0, 0.0, 18.83], [0.0, 3.7, 18.83], [-5.61, 12.95, 18.92], [-7.77, 9.25, 19.05], [1.51, 3.99, 19.94], [1.5, 7.11, 19.95], [-6.33, 10.81, 20.37], [-6.33, 7.7, 20.36], [0.04, 5.56, 21.2], [-8.19, 9.26, 21.48], [-7.81, 7.38, 21.49], [2.61, 3.73, 21.49], [3.0, 5.56, 21.58], [-5.29, 9.25, 21.73], [1.07, 4.01, 22.5], [1.08, 7.11, 22.54], [-6.7, 10.86, 23.07], [-6.7, 7.66, 23.07], [2.57, 5.56, 24.05], [0.29, 1.83, 23.97], [-10.29, 7.33, 24.04], [0.11, 3.77, 24.03], [-5.6, 12.97, 24.23], [-7.95, 9.28, 24.28], [1.61, 3.79, 25.03], [1.51, 7.29, 25.15], [-1.66, 3.58, 7.37], [3.56, 7.52, 7.37], [-2.44, 5.55, 8.05], [0.44, 9.25, 8.1], [-0.12, 7.5, 8.37], [-0.12, 11.01, 8.37], [-0.23, 5.55, 8.33], [-2.57, 1.85, 8.43], [-3.71, 4.0, 9.31], [-3.7, 7.11, 9.31], [-1.05, 3.39, 9.91], [4.16, 7.71, 9.92], [-5.1, 5.55, 10.65], [2.17, 9.25, 10.81], [2.6, 7.42, 10.9], [-2.61, 3.69, 10.91], [-2.19, 5.55, 10.99], [-0.04, 1.85, 11.21], [-4.12, 4.01, 12.02], [-4.12, 7.09, 12.02], [-1.54, 3.39, 12.47], [3.68, 7.72, 12.48], [-2.66, 5.55, 13.34], [0.4, 9.25, 13.47], [0.0, 7.4, 13.56], [0.0, 11.1, 13.56], [-0.4, 5.55, 13.64], [-2.56, 1.85, 13.77], [-3.73, 4.0, 14.69], [-3.73, 7.1, 14.69], [-1.12, 3.4, 15.07], [4.1, 7.7, 15.07], [-5.16, 5.55, 15.98], [2.21, 9.25, 16.11], [2.61, 7.4, 16.2], [-2.61, 3.7, 16.2], [-2.21, 5.55, 16.28], [-0.05, 1.85, 16.41], [-4.1, 4.0, 17.33], [-4.1, 7.1, 17.33], [-1.49, 3.4, 17.7], [3.73, 7.7, 17.7], [-2.66, 5.55, 18.62], [0.4, 9.25, 18.75], [0.0, 7.4, 18.83], [0.0, 11.1, 18.83], [-0.4, 5.55, 18.92], [-2.56, 1.85, 19.05], [-3.71, 3.99, 19.95], [-3.7, 7.11, 19.93], [-1.11, 3.41, 20.37], [4.1, 7.69, 20.37], [-5.17, 5.55, 21.22], [2.23, 9.24, 21.43], [2.61, 7.39, 21.51], [-2.6, 3.7, 21.49], [-2.22, 5.55, 21.58], [-0.08, 1.85, 21.71], [-4.12, 3.96, 22.52], [-4.14, 7.16, 22.48], [-1.5, 3.41, 23.1], [3.7, 7.68, 23.12], [-2.66, 5.55, 23.94], [0.24, 9.26, 24.08], [0.09, 7.33, 24.03], [-5.09, 3.76, 24.04], [-0.44, 5.55, 24.31], [2.5, 9.24, 24.45], [-3.61, 3.83, 25.12], [-3.61, 7.24, 25.03], [1.3, 3.63, 42.88], [-1.3, 5.48, 43.14], [-2.61, 3.63, 40.96], [-0.0, 1.78, 40.82], [1.29, 3.63, 38.61], [-1.31, 5.48, 38.61], [-2.62, 3.63, 36.35], [-0.01, 1.78, 36.35], [1.29, 3.63, 34.1], [-1.31, 5.48, 34.1], [-2.54, 3.64, 31.81], [0.06, 1.81, 31.77], [1.36, 3.68, 29.43], [-1.29, 5.45, 29.4], [-3.37, 3.99, 27.37], [-0.86, 1.94, 27.07], [-3.91, 7.33, 42.88], [-6.52, 9.18, 43.14], [-7.82, 7.33, 40.96], [-5.22, 5.48, 40.82], [-3.92, 7.33, 38.61], [-6.53, 9.19, 38.61], [-7.83, 7.33, 36.35], [-5.22, 5.48, 36.35], [-3.92, 7.33, 34.1], [-6.53, 9.19, 34.1], [-7.73, 7.38, 31.83], [-5.14, 5.5, 31.87], [-3.99, 7.32, 29.4], [-6.57, 9.17, 29.4], [-8.64, 7.27, 27.37], [-5.9, 5.68, 27.45], [3.91, 7.33, 42.88], [1.3, 9.18, 43.14], [0.0, 7.33, 40.96], [2.6, 5.48, 40.82], [3.9, 7.33, 38.61], [1.29, 9.19, 38.61], [-0.01, 7.33, 36.35], [2.6, 5.48, 36.35], [3.9, 7.33, 34.1], [1.29, 9.19, 34.1], [-0.09, 7.32, 31.81], [2.53, 5.48, 31.86], [3.85, 7.34, 29.68], [1.29, 9.18, 29.7], [0.74, 6.98, 27.26], [3.29, 5.26, 27.45], [-1.3, 11.03, 42.88], [-3.91, 12.88, 43.14], [-5.21, 11.04, 40.96], [-2.61, 9.18, 40.82], [-1.31, 11.04, 38.61], [-3.92, 12.89, 38.61], [-5.22, 11.04, 36.35], [-2.62, 9.19, 36.35], [-1.31, 11.04, 34.1], [-3.92, 12.89, 34.1], [-5.34, 10.98, 31.82], [-2.68, 9.16, 31.81], [-1.29, 11.1, 29.75], [-3.94, 12.89, 29.85], [-4.36, 11.11, 27.31], [-1.94, 9.01, 27.44]], "largest_force_eV_per_A": 0.064}, "run_times": ["structure search with the learned potential PET-MAD and D3 (274 atoms): 480 s on 16 vCPUs (AMD EPYC).", "r²SCAN+rVV10 potentials and edges of a bulk crystal in our DFT code (20 atoms): 5 s on 16 vCPUs (AMD EPYC).", "HSE06 band edges of a bulk crystal in our DFT code (20 atoms): 28 s on 16 vCPUs (AMD EPYC).", "r²SCAN+rVV10 potentials and edges of a bulk crystal in our DFT code (2 atoms): 7 s on 16 vCPUs (Intel Xeon).", "HSE06 band edges of a bulk crystal in our DFT code (2 atoms): 5 s on 16 vCPUs (AMD EPYC).", "r²SCAN+rVV10 relaxation of a slab in our DFT code, 2 runs (210 to 274 atoms): 1,658 to 4,378 s each on 16 vCPUs (AMD EPYC, Intel Xeon).", "r²SCAN+rVV10 single point of a slab in our DFT code (274 atoms): 1,004 s on 60 vCPUs (Intel Xeon).", "r²SCAN+rVV10 single point of a slab in our DFT code (210 atoms): 497 s on 16 vCPUs (AMD EPYC).", "r²SCAN+rVV10 relaxation of a slab in our DFT code (64 atoms): 28 s on 16 vCPUs (Intel Xeon).", "r²SCAN+rVV10 single point of a slab in our DFT code (64 atoms): 29 s on 16 vCPUs (AMD EPYC)."]}